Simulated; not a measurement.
{"property": "local vibrational modes of a defect", "host": "zinc-blende GaP", "formula": "GaP", "defect": "O on a site of P", "symbol": "O_P", "charge": "-1", "space_group_of_the_host": "F-43m", "series": ["Local modes of an atom on a site of P in zinc-blende GaP", "Local modes of O_P in zinc-blende GaP, by charge", "Local modes of O_P(-1) across hosts"], "method": "Every value is calculated by DFT, and not measured, in the plane-wave PAW program VASP 6.6.1, and is in the meta-GGA r²SCAN unless it's under another method's name. The cell has 64 sites, on the lattice of r²SCAN in our DFT code, with a shifted 2×2×2 k-mesh, a cutoff of 500 eV and the PAW files Ga_d_GW, O_GW_new and P_GW. Its charge has a uniform background, and its forces no correction for that. Each run began with a rough one in PBEsol, from neutral atoms, whose mismatch in charge can set off a BRMIX warning there. The form and spin that it starts from were the lowest at this charge in HSE06, in a search of many sites, shapes and spins in our DFT code, on an earlier build, in which this charge is stable for some Fermi levels. That leaves out states whose carrier spreads into the host's bands. Such a search misses a lower form in about 4% of cases. r²SCAN relaxed that start, and moved the light atom (O#1) by ±0.02 Å along three axes. The other force constants began as the perfect supercell's in r²SCAN, with guessed springs for new bonds. Those that a local mode needs were then calculated, by further moves along it, until at least 95% of it lay along calculated moves. That analysis is by our own code. To compare methods, r²SCAN, the screened hybrid HSE06 and the GGAs PBEsol and RPBE were each set to relax the defect in a cell of 64 sites with one k-point, and to move it there along the highest of those modes, up to three (only the highest of a degenerate set), allowing for a small change in their shape. All keep that one lattice. Each method's own would change its values. There is no dispersion term, spin–orbit coupling, temperature or zero-point expansion of the lattice.", "lab_check": "For modes of heavier atoms, r²SCAN passed a check against 45 measured lines in semiconductors, with none in an oxide. It found no mode for one. Its harmonic values of the rest were 2.0% off on average and 9% at worst, and its changes between defects in one host were 8% off, with the right sign in 269 of the 270 that were over 3%. HSE06 was about 2% off, and PBEsol and RPBE 3 to 4% too low. Over both H and heavier atoms, 45 isotope shifts were 4.6% off. Most of the measured lines were read in abstracts, reviews and tables, and no mode in a gap of the host's bands was among them.", "known_error": "No larger cell was tried in this host. In silicon, a cell of this size with this k-mesh mostly gave wavenumbers up to 3% lower than one of 216 sites, and another structure for H beside Pt or Ag. Harder PAW files at 950 eV changed 115 defects' modes by 0.5% on average and 7% at most. Moving every atom changed three defects' by at most 0.2%. A mode near a band's edge can count as local in one cell and not in another, and one can be missed if it's weakly localised, above all in a gap, or if it lies mostly on a displaced neighbour. Under 1,000 cm⁻¹ HSE06's values, which come from its forces, are now and then rough. ", "definitions": "A local mode here lies outside the perfect crystal's phonon bands (over 1% above their top, or in a gap and 2.5% clear of them), and has at least 30% of its kinetic energy on the light atoms and their neighbours. The defect's other atoms may have modes of their own, which are given apart, and only where they were calculated and lie over 2% above the bands. The point group is that of the atoms within about 3 Å of the defect, to 0.05 Å. Modes that it makes degenerate are given as one, at their mean, since the cell's shape and its k-points can split them, and can lower the point group too. Wavenumbers are harmonic unless they're called anharmonic, and are for each element's commonest isotope. Whether a mode shows in infrared absorption or Raman scattering isn't calculated. A light atom's force constants and own wavenumbers are with every other atom held, along its three principal axes, and aren't lines of a spectrum. Its quartiles are those of the wavenumbers among which its kinetic energy along that axis is shared once all atoms move. Inside the host's bands these are rough, since they rest mostly on the perfect crystal's force constants, and are no sharp lines. A small v is a vacancy.", "structure_in_r²SCAN": {"shape": "One O lies 0.79 Å from a 4-fold site of P, with 3 Ga at 1.92 to 2.09 Å. Of the host's other atoms, these have drawn together: Ga–Ga from 3.86 to 2.67 Å.", "point_group": "Cs", "atoms_Å": {"O#1": "0.000 0.000 0.000", "Ga#2": "-1.444 -0.756 -1.024", "Ga#3": "1.024 -0.756 1.444", "Ga#4": "0.522 1.957 -0.524"}, "largest_force_left_eV/Å": 0.008}, "electrons_in_r²SCAN": {"net_spin_μB": 0, "least_gap_within_one_spin_at_the_k_point_eV": 1.46, "energies_of_other_net_spins_above_it_unrelaxed_with_64_sites_and_one_k_point_eV": {"2 μB": 1.69}}, "top_of_the_host's_phonon_bands_in_r²SCAN": "398 cm⁻¹, from the force constants of a perfect cell of 216 sites. Those lack the long-range field of the longest longitudinal optical waves, which may lie higher, or in a gap. Without that field a gap among the optical bands can also close, and a mode in it then isn't listed.", "local_modes": [{"r²SCAN_wavenumber_cm⁻¹": 539, "degeneracy": 1, "lies": "35% above the host's phonon bands", "shares_of_its_kinetic_energy": {"O#1": 0.9, "Ga#2": 0.04, "Ga#3": 0.04}, "moves_for_a_longest_of_1": {"O#1": "0.71 0.00 0.71", "Ga#2": "-0.08 -0.03 -0.06", "Ga#3": "-0.06 0.03 -0.08"}, "changes_of_bonds_with_those_moves": {"O#1–Ga#2": 1.01, "O#1–Ga#3": -1.01}, "direction_of_O#1's_move": "0° from a ⟨110⟩ direction", "isotopes_in_r²SCAN": [{"change": "¹⁸O in place of ¹⁶O at O#1", "wavenumber_cm⁻¹": 511, "shift_cm⁻¹": -27.6}], "by_method_with_64_sites_and_one_k_point_cm⁻¹": {"r²SCAN": 546, "HSE06": 545, "PBEsol": 516, "RPBE": 520}, "methods'_range_as_%_of_their_mean": 5.5}], "light_atoms_in_r²SCAN": [{"atom": "O#1", "neighbours_Å": {"Ga#2": 1.925, "Ga#3": 1.925, "Ga#4": 2.092}, "principal_axes": [{"axis": "-0.71 0.00 -0.71", "force_constant_eV/Å²": 15.5, "own_wavenumber_cm⁻¹": 513, "quartiles_cm⁻¹": [540, 540, 540]}, {"axis": "-0.15 -0.98 0.15", "force_constant_eV/Å²": 7.56, "own_wavenumber_cm⁻¹": 359, "quartiles_cm⁻¹": [340, 370, 400]}, {"axis": "-0.69 0.21 0.69", "force_constant_eV/Å²": 2.19, "own_wavenumber_cm⁻¹": 193, "quartiles_cm⁻¹": [160, 180, 210]}]}], "bonds_by_method_with_64_sites_and_one_k_point_Å": {"mean from O#1 to Ga#2 and Ga#3": {"r²SCAN": 1.921, "HSE06": 1.913, "PBEsol": 1.923, "RPBE": 1.933}}, "host_crystal": {"primitive_cell_Å": ["2.7260 -2.7260 0.0000", "-2.7260 0.0000 -2.7260", "2.7260 2.7260 0.0000"], "supercell_matrices": {"64 sites": [[-2, -4, -2], [-2, 0, 2], [-2, 0, -2]]}}, "run_times": ["r²SCAN relaxation, force constants and local modes, in VASP, in the small cell, on a 2×2×2 k-mesh (64 atoms): 2,063 s on 32 vCPUs (AMD EPYC).", "r²SCAN relaxation and displacements, in VASP, in the small cell (64 atoms): 1,940 s on 16 vCPUs (AMD EPYC).", "HSE06 relaxation and displacements, in VASP, in the small cell (64 atoms): 837 s on 32 vCPUs (AMD EPYC).", "PBEsol relaxation and displacements, in VASP, in the small cell (64 atoms): 498 s on 16 vCPUs (Intel Xeon).", "RPBE relaxation and displacements, in VASP, in the small cell (64 atoms): 368 s on 16 vCPUs (AMD EPYC).", "r²SCAN single point at another spin, in VASP, in the small cell (64 atoms): 185 s on 16 vCPUs (AMD EPYC)."]}